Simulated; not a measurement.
{"solid": "ZrH2", "about": "A crystal that was calculated as a possible film or rival in conductors' atomic layer deposition. It may be unstable, or no solid at these temperatures. It was relaxed from 2 structures of databases, of which the lowest goes on, with no shaking. No other forms were searched, so this needn't be the lowest or the usual one.", "method": "Plane-wave PAW DFT, with no Hubbard U or spin–orbit coupling. rev-vdW-DF2 made the structures, and the other functionals are single points on those. Each energy had a search for lower electronic states, and is extrapolated to no smearing. optB88-vdW is close kin to rev-vdW-DF2, so their agreement shows little, and RPBE has no dispersion, which leaves layered and molecular crystals strained or unbound. Every functional's thermal terms come from rev-vdW-DF2's harmonic phonons (by phonopy), at a fixed volume, with no electronic, magnetic or configurational entropy. Melting, sublimation and other changes of phase are ignored.", "lab_check": "This sort of solid hasn't been checked against measurements here.", "formation_in_eV_an_atom": {"from": "solid Zr and H₂ as an ideal gas at 1 bar", "static_energy": {"rev-vdW-DF2": -0.603, "r²SCAN+rVV10": -0.663, "optB88-vdW": -0.606, "RPBE": -0.48}, "agreement_on_that": "The methods agree on the sign, and range over 0.18 eV an atom, or 31% of their mean.", "enthalpy_at_298_K": {"rev-vdW-DF2": -0.575, "r²SCAN+rVV10": -0.635, "optB88-vdW": -0.578, "RPBE": -0.452}, "free_energy_at_200_°C": {"rev-vdW-DF2": -0.35, "r²SCAN+rVV10": -0.41, "optB88-vdW": -0.353, "RPBE": -0.227}, "free_energy_at_300_°C": {"rev-vdW-DF2": -0.3, "r²SCAN+rVV10": -0.36, "optB88-vdW": -0.303, "RPBE": -0.177}, "free_energy_at_400_°C": {"rev-vdW-DF2": -0.25, "r²SCAN+rVV10": -0.31, "optB88-vdW": -0.252, "RPBE": -0.127}}, "in_rev-vdW-DF2": {"space_group": "I4/mmm (139)", "volume_in_Å³_an_atom": 9.12, "shortest_distances_in_Å": {"H–H": 2.201, "H–Zr": 2.078, "Zr–Zr": 3.325}, "structure": {"cell": {"a_Å": 3.325, "b_Å": 3.325, "c_Å": 3.325, "alpha": 115.979, "beta": 115.979, "gamma": 97.117}, "fractional_positions": "Zr 0.0000 0.0000 0.0000; H 0.7500 0.2500 0.5000; H 0.2500 0.7500 0.5000"}, "other_forms": [{"space_group": "Fm-3m (225)", "higher_by_eV_an_atom": 0.009}], "phonons": {"atoms_in_the_supercell": 48, "highest_in_cm⁻¹_with_no_LO–TO_splitting": 1322, "zero_point_energy_in_eV_an_atom": 0.156, "entropy_at_298_K_in_J/K_a_mole_of_formula_units": 34.1}}, "run_times": ["rev-vdW-DF2 relaxation of a crystal, 2 runs (3 atoms): 4 to 6 s each on 16 vCPUs (AMD EPYC).", "rev-vdW-DF2 single point, with a search for lower electronic states, 2 runs (3 atoms): 7 to 13 s each on 16 vCPUs (Intel Xeon).", "r²SCAN+rVV10 single point, with a search for lower electronic states (3 atoms): 9 s on 16 vCPUs (AMD EPYC).", "optB88-vdW single point, with a search for lower electronic states (3 atoms): 8 s on 16 vCPUs (AMD EPYC).", "RPBE single point, with a search for lower electronic states (3 atoms): 18 s on 16 vCPUs (Intel Xeon).", "rev-vdW-DF2 forces for phonopy's finite displacements, in the DFT code (48 atoms): 42 s on 16 vCPUs (Intel Xeon)."]}